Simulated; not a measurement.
{"series": "Wet etching by OH⁻ with N(CH₃)₄⁺, with 3 further water molecules: Si–H, with H or GeH₃ on the centre", "what_changes": "the number of GeH₃ groups on the centre", "about": "These values are gathered from the members' own records, and the series may have further members that aren't given here. A pair of members is compared in the methods that have both. The methods disagree on it if two put it in opposite orders, each by more than any stated margin, and it's otherwise too close to tell if one is within that margin. Signs are counted likewise. A percentage is null where the mean size is within the margin. Agreement between methods doesn't show that they're right.", "quantities": [{"quantity": "the free-energy barrier at 25 °C, in kJ/mol, as the largest rise from the separate reactants, their complex or an intermediate", "methods_and_checks": ["Each cluster is a free molecule, whose name gives the bond that breaks after a dash, or as atoms 1 and 2 of its SMILES, and one step's rate isn't a film's etch rate. The functionals' values are def2-TZVPD single points by PySCF 2.15.1, in SMD water unless another continuum is named, on B3LYP-D4's structures, which a learned potential proposed, and with B3LYP-D4's vibrations. Any CCSD(T) is Psi4 1.11's DLPNO, with MP2's correction to the basis limit and ωB97M-V's solvation. The separate reactants are the cluster alone, and the etchant with its waters, each at 1 mol/L but for water, which is pure. Every method's barrier is along the path whose top is the lowest found by ωB97M-V, though it may start from a minimum beside that path, and every method's highest free energy is on that same path, which needn't be the lowest by the other methods. These calculations missed their check against measurements. ωB97M-V's barriers are 13 kJ/mol (17%) off on average for molecules in water, and order 49 of 53 clearly different pairs rightly, but its differences are about as far off as the measured ones are large. Against films' etch rates it's 27 kJ/mol (30%) off for Si, Ge and their compounds, and 44 (54%) too low for metals' oxides. It orders only 24 of 35 clear pairs of films rightly, and wrongly makes nitride faster than silica in dilute HF, and Ge slower than Si in H₂O₂.", "Water's own path also runs in such a bath, so a barrier above water's doesn't mean that this etchant slows the step.", "The etchant's parts start together, and the cost of bringing them together from a dilute bath is left out."], "members": [{"member": "SiH₃–H", "note": "Associative. Its zero leaves out the coming together of C₄H₁₂N⁺ and OH⁻ from a dilute bath, whose free energy is +6 kJ/mol by ωB97M-V at 1 mol/L, from three waters round each. Its record lists a doubt.", "ωB97M-V": 45.1, "PBE0-D3(BJ)": 46.7, "r²SCAN-D4": 46.9, "LC-ωPBE-D3(BJ)": 49.5, "ωB97M-V in C-PCM": 48.4}, {"member": "SiH₂(GeH₃)–H", "note": "Associative. Its zero leaves out the coming together of C₄H₁₂N⁺ and OH⁻ from a dilute bath, whose free energy is +6 kJ/mol by ωB97M-V at 1 mol/L, from three waters round each.", "ωB97M-V": 68.4, "PBE0-D3(BJ)": 70.2, "r²SCAN-D4": 66.8, "LC-ωPBE-D3(BJ)": 76.9, "ωB97M-V in C-PCM": 58.5}, {"member": "SiH(GeH₃)₂–H", "note": "Associative. Its zero leaves out the coming together of C₄H₁₂N⁺ and OH⁻ from a dilute bath, whose free energy is +6 kJ/mol by ωB97M-V at 1 mol/L, from three waters round each. Its record lists a doubt.", "ωB97M-V": 61.4, "PBE0-D3(BJ)": 67.1, "r²SCAN-D4": 65.3, "LC-ωPBE-D3(BJ)": 69.0, "ωB97M-V in C-PCM": 56.9}, {"member": "Si(GeH₃)₃–H", "note": "Associative. Its zero leaves out the coming together of C₄H₁₂N⁺ and OH⁻ from a dilute bath, whose free energy is +6 kJ/mol by ωB97M-V at 1 mol/L, from three waters round each.", "ωB97M-V": 81.4, "PBE0-D3(BJ)": 76.9, "r²SCAN-D4": 74.5, "LC-ωPBE-D3(BJ)": 81.0, "ωB97M-V in C-PCM": 85.5}], "agreement": {"margin": 4.0, "all methods": {"on_each_member's_sign": {"agree": 4, "disagree": 0}, "on_each_pair's_order": {"agree": 5, "disagree": 0, "too_close_to_tell": 1}}, "PBE0-D3(BJ) against ωB97M-V": {"on_each_member's_sign": {"agree": 4, "disagree": 0}, "on_each_pair's_order": {"agree": 5, "disagree": 0, "too_close_to_tell": 1}, "mean_difference": 1.15, "mean_absolute_difference_as_percent_of_the_mean_size": 5.3, "mean_absolute_difference_in_changes_between_members_as_percent_of_their_mean_size": 26.6}, "r²SCAN-D4 against ωB97M-V": {"on_each_member's_sign": {"agree": 4, "disagree": 0}, "on_each_pair's_order": {"agree": 5, "disagree": 0, "too_close_to_tell": 1}, "mean_difference": -0.7, "mean_absolute_difference_as_percent_of_the_mean_size": 5.5, "mean_absolute_difference_in_changes_between_members_as_percent_of_their_mean_size": 30.9}, "LC-ωPBE-D3(BJ) against ωB97M-V": {"on_each_member's_sign": {"agree": 4, "disagree": 0}, "on_each_pair's_order": {"agree": 6, "disagree": 0}, "mean_difference": 5.02, "mean_absolute_difference_as_percent_of_the_mean_size": 8.2, "mean_absolute_difference_in_changes_between_members_as_percent_of_their_mean_size": 25.8}, "ωB97M-V in C-PCM against ωB97M-V": {"on_each_member's_sign": {"agree": 4, "disagree": 0}, "on_each_pair's_order": {"agree": 5, "disagree": 0, "too_close_to_tell": 1}, "mean_difference": -1.75, "mean_absolute_difference_as_percent_of_the_mean_size": 8.5, "mean_absolute_difference_in_changes_between_members_as_percent_of_their_mean_size": 43.0}}}, {"quantity": "the path's highest free energy above the separate reactants at 25 °C, in kJ/mol", "methods_and_checks": ["Each cluster is a free molecule, whose name gives the bond that breaks after a dash, or as atoms 1 and 2 of its SMILES, and one step's rate isn't a film's etch rate. The functionals' values are def2-TZVPD single points by PySCF 2.15.1, in SMD water unless another continuum is named, on B3LYP-D4's structures, which a learned potential proposed, and with B3LYP-D4's vibrations. Any CCSD(T) is Psi4 1.11's DLPNO, with MP2's correction to the basis limit and ωB97M-V's solvation. The separate reactants are the cluster alone, and the etchant with its waters, each at 1 mol/L but for water, which is pure. Every method's barrier is along the path whose top is the lowest found by ωB97M-V, though it may start from a minimum beside that path, and every method's highest free energy is on that same path, which needn't be the lowest by the other methods. These calculations missed their check against measurements. ωB97M-V's barriers are 13 kJ/mol (17%) off on average for molecules in water, and order 49 of 53 clearly different pairs rightly, but its differences are about as far off as the measured ones are large. Against films' etch rates it's 27 kJ/mol (30%) off for Si, Ge and their compounds, and 44 (54%) too low for metals' oxides. It orders only 24 of 35 clear pairs of films rightly, and wrongly makes nitride faster than silica in dilute HF, and Ge slower than Si in H₂O₂.", "Water's own path also runs in such a bath, so a barrier above water's doesn't mean that this etchant slows the step.", "The etchant's parts start together, and the cost of bringing them together from a dilute bath is left out."], "members": [{"member": "SiH₃–H", "ωB97M-V": 45.1, "PBE0-D3(BJ)": 46.7, "r²SCAN-D4": 46.9, "LC-ωPBE-D3(BJ)": 49.5, "ωB97M-V in C-PCM": 48.4}, {"member": "SiH₂(GeH₃)–H", "ωB97M-V": 68.4, "PBE0-D3(BJ)": 70.2, "r²SCAN-D4": 66.8, "LC-ωPBE-D3(BJ)": 76.9, "ωB97M-V in C-PCM": 58.5}, {"member": "SiH(GeH₃)₂–H", "ωB97M-V": 61.4, "PBE0-D3(BJ)": 67.1, "r²SCAN-D4": 65.3, "LC-ωPBE-D3(BJ)": 69.0, "ωB97M-V in C-PCM": 56.9}, {"member": "Si(GeH₃)₃–H", "ωB97M-V": 81.4, "PBE0-D3(BJ)": 76.9, "r²SCAN-D4": 74.5, "LC-ωPBE-D3(BJ)": 81.0, "ωB97M-V in C-PCM": 85.5}], "agreement": {"margin": 4.0, "all methods": {"on_each_member's_sign": {"agree": 4, "disagree": 0}, "on_each_pair's_order": {"agree": 5, "disagree": 0, "too_close_to_tell": 1}}, "PBE0-D3(BJ) against ωB97M-V": {"on_each_member's_sign": {"agree": 4, "disagree": 0}, "on_each_pair's_order": {"agree": 5, "disagree": 0, "too_close_to_tell": 1}, "mean_difference": 1.15, "mean_absolute_difference_as_percent_of_the_mean_size": 5.3, "mean_absolute_difference_in_changes_between_members_as_percent_of_their_mean_size": 26.6}, "r²SCAN-D4 against ωB97M-V": {"on_each_member's_sign": {"agree": 4, "disagree": 0}, "on_each_pair's_order": {"agree": 5, "disagree": 0, "too_close_to_tell": 1}, "mean_difference": -0.7, "mean_absolute_difference_as_percent_of_the_mean_size": 5.5, "mean_absolute_difference_in_changes_between_members_as_percent_of_their_mean_size": 30.9}, "LC-ωPBE-D3(BJ) against ωB97M-V": {"on_each_member's_sign": {"agree": 4, "disagree": 0}, "on_each_pair's_order": {"agree": 6, "disagree": 0}, "mean_difference": 5.02, "mean_absolute_difference_as_percent_of_the_mean_size": 8.2, "mean_absolute_difference_in_changes_between_members_as_percent_of_their_mean_size": 25.8}, "ωB97M-V in C-PCM against ωB97M-V": {"on_each_member's_sign": {"agree": 4, "disagree": 0}, "on_each_pair's_order": {"agree": 5, "disagree": 0, "too_close_to_tell": 1}, "mean_difference": -1.75, "mean_absolute_difference_as_percent_of_the_mean_size": 8.5, "mean_absolute_difference_in_changes_between_members_as_percent_of_their_mean_size": 43.0}}}]}